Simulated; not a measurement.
{"property": "migration barrier, by several methods", "host": "AlAs", "host_structure": "zinc-blende", "defect": "interstitial F", "charge": -1, "unpaired_electrons": 0, "definition": "The highest point of the lowest path that was found on which the guest can travel without end in at least one direction, counted from the defect's lowest form (a form is a relaxed local minimum), at a fixed charge and spin. As for diffusion in equilibrium, the path needn't pass through that form, though a guest that starts there has to get out of it first. The guest may take a host atom's site while that atom stays beside it (within 3.3 Å for the lowest form, unless the path has a lower one, and about 4.7 Å on the way, or 0.3 Å more in the larger cell). It leaves out the energy to form the defect, and any trapping at others. That path is r²SCAN's, for travel in all three dimensions. A rough first look in r²SCAN tried the charges +1 and −1. This one was taken as the lowest of those over part of the gap. It needn't be the stable one at a given Fermi level.", "in_every_method": "The structures are r²SCAN's, in fixed supercells on the host's r²SCAN lattice, and the other methods' values are at those. A method shares the doubts of those that it builds on. There is no zero-point, thermal or spin–orbit term, and the two functionals have no added dispersion term. The values are for supercells with no spin polarisation, and a state with opposite moments on two parts of the defect can be lower. A charged cell has a uniform background, and no correction, which would nearly cancel in a barrier.", "check_against_measurements": "The measured barriers were of guests and vacancies, mostly in silicon, all under 2.1 eV, and none of a halogen. RPA+ and CCSD(T) came no nearer than r²SCAN. The search can miss a lower form or path, which no later method would mend, and a measured barrier can include trapping or be along a harder direction.", "methods": [{"method": "r²SCAN", "program": "dft", "how": "Plane-wave PAW DFT, on the host's r²SCAN lattice, with the supercell fixed and all atoms free. Forms were relaxed from many starts and joined by climbing-image elastic bands, in r²SCAN at 420 eV, in 64 sites with 2×2×2 k-points. The search then went on from its low forms and hops in 216 sites with one mean-value k-point. In all it took 41 relaxations and 37 bands in r²SCAN. r²SCAN's barrier is from single points on the deciding structures, at 520 eV with 2×2×2 k-points. Those runs were made earlier, and aren't among the times below.", "known_error": "It missed 20 measured barriers in covalent semiconductors by 0.11 eV on average (at worst 0.75 too low).", "barrier_eV": 1.4}, {"method": "HSE06", "program": "dft", "how": "r²SCAN's value, plus the change from r²SCAN to HSE06 in self-consistent single points, in 64 sites at 520 eV with 2×2×2 k-points.", "known_error": "It missed 20 measured barriers in covalent semiconductors by 0.14 eV on average (at worst 0.76 too low).", "barrier_eV": 1.35}, {"method": "RPA+ on r²SCAN's orbitals", "program": "dft", "how": "r²SCAN's value, plus the change from r²SCAN to exact exchange with random-phase correlation and a local short-range correction, evaluated once on r²SCAN's orbitals. That is for the whole cell of 64 sites at 500 eV, without the cores' correlation, at the one k-point (½, ½, 0).", "known_error": "It missed 19 measured barriers in covalent semiconductors by 0.11 eV on average (at worst 0.78 too low). Another k-point moved its change by up to 0.24 eV in a test with a small gap, and by 0.03 or less in four others.", "barrier_eV": 1.41, "each_run_with_its_scf": ["12.8 minutes on 32 vCPUs, with 19 GiB", "13.4 minutes on 32 vCPUs, with 19 GiB"]}, {"method": "RPA+ on HSE06's orbitals", "program": "dft", "how": "HSE06's value, plus the change from HSE06 to exact exchange with random-phase correlation and a local short-range correction, evaluated once on HSE06's orbitals. That is for the whole cell of 64 sites at 500 eV, without the cores' correlation, at the one k-point (½, ½, 0).", "known_error": "It missed 20 measured barriers in covalent semiconductors by 0.11 eV on average (at worst 0.77 too low). Other k-points moved its change by up to 0.05 eV in five hops in Si and Ge.", "barrier_eV": 1.4, "each_run_with_its_scf": ["17.6 minutes on 32 vCPUs, with 25 GiB", "22.0 minutes on 32 vCPUs, with 25 GiB"]}, {"method": "CCSD(T) embedded in RPA+", "program": "dft", "how": "The value in RPA+ on HSE06's orbitals, plus the change when coupled cluster with singles, doubles and perturbative triples replaces it for 44 electrons on and around 1 F, 4 Al and 2 As, in the same cell and at the same k-point. It keeps about 8 to 11 virtual natural orbitals for each occupied one, with an MP2 correction for more. The rest of the crystal stays in RPA+.", "known_error": "It missed 20 measured barriers in covalent semiconductors by 0.11 eV on average (at worst 0.73 too low). A larger region or more virtual orbitals moved it by up to 0.03 eV in five simple closed-shell hops.", "barrier_eV": 1.38, "each_run_with_its_scf_and_rpa": ["42.7 minutes on 32 vCPUs, with 40 GiB", "39.7 minutes on 32 vCPUs, with 39 GiB"]}], "warnings_in_those_runs": {"correlation_precision": "With these settings, the correlated method runs partly below double precision."}, "structures": {"about": "r²SCAN's places in the smaller cell, in Å, of the atoms near the change, at the minimum and then at the saddle, where like atoms are paired by nearness. The saddle needn't lie beside the minimum, so the arrows needn't show a single hop, and an atom's periodic image may be nearer to the guest than the place that is shown. A star marks CCSD(T)'s region.", "unit_cell_ang": [[5.678, 0.0, 0.0], [0.0, 5.678, 0.0], [0.0, 0.0, 5.678]], "supercell_ang": [[0.0, -11.356, 0.0], [-11.356, 0.0, 0.0], [0.0, 0.0, -11.356]], "atoms": ["F* 0.00 0.00 0.00 → 0.75 -1.41 -1.13", "Al* -1.20 -1.19 -0.98 → -1.03 -1.42 -1.12", "Al* 1.20 1.20 -0.98 → 1.37 1.40 -1.21", "As* 0.00 0.00 -2.78 → -0.12 0.25 -2.79", "As* 0.03 -2.91 0.31 → -0.12 -3.08 0.54", "Al* 1.43 -1.43 1.70 → 1.37 -1.51 1.70", "Al* -1.43 1.43 1.70 → -1.42 1.41 1.70", "As 2.84 -2.83 -2.56 → 2.79 -2.83 -2.54", "As 2.92 -0.02 0.31 → 2.79 0.00 0.29", "Al 1.45 -1.44 -4.05 → 1.37 -1.33 -3.95", "Al 1.43 -4.28 -1.14 → 1.37 -4.24 -1.04", "As -2.91 0.03 0.31 → -2.72 -0.06 0.24", "As -0.02 2.92 0.31 → 0.00 2.83 0.28", "As 0.00 0.00 3.13 → 0.00 -0.01 3.13"]}, "run_times": ["r²SCAN single point, in the DFT code, 2 runs (65 atoms): 21 to 27 s each on 16 vCPUs (AMD EPYC).", "HSE06 single point, in the DFT code, 2 runs (65 atoms): 123 to 129 s each on 16 vCPUs (AMD EPYC).", "RPA+ single point on r²SCAN's orbitals, in the DFT code, 2 runs (65 atoms): 772 to 804 s each on 32 vCPUs (AMD EPYC).", "RPA+ single point on HSE06's orbitals, in the DFT code, 2 runs (65 atoms): 1,056 to 1,322 s each on 32 vCPUs (AMD EPYC).", "CCSD(T) within RPA+ single point on HSE06's orbitals, in the DFT code, 2 runs (65 atoms): 2,382 to 2,562 s each on 32 vCPUs (AMD EPYC)."]}